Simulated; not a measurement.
{"material": "C222₁ BaNb₂O₆(021) on P-4m2 AlInP₂(100) [zincblende (110)]", "family": "junctions of semiconductors and insulators", "design": {"substrate": "AlInP2", "film": "BaNb2O6", "fit": 1}, "method": "One abrupt interface between two stoichiometric slabs in vacuum, at 0 K, with the film strained to the substrate. Indices are on the axes of each space group's standard setting. Each crystal was relaxed beforehand in r²SCAN+rVV10 in VASP. The learned potential PET-MAD ranked its faces and endings, and with D3 chose the arrangement, and but for magnetic metals and some other magnets set the film's thinning and inner displacements and each slab's far face, which DFT holds as they are. r²SCAN+rVV10 in our DFT code (PAW, 480 eV, dipole correction) relaxed up to 6 Å on each side of the interface, and the same atoms of each slab alone, for up to three pairs of endings. The values are those of the pair with the highest work of separation less the cost of its two cuts, which is the potential's less what the bare slabs gain in DFT. Band edges are those of the unstrained bulk crystals in HSE06, plus any spin–orbit shift from r²SCAN in VASP, lined up by the atoms' potentials in each slab's middle, and followed to the interface along any field there.", "check_against_measurements": {"summary": "The valence offsets were compared with published measurements on 103 pairs, whatever face was measured, and the conduction offsets on 40, many of them derived from measured gaps. They were 0.91 and 0.93 eV off (root mean square). Half of the valence offsets were within 0.38 eV, but 19 missed by over 1 eV, and the worst by 3.9 eV. Sorted afterwards, those with a face that is said to be made neutral by a partly filled plane, or with a warning of a field, did no better than predicting no change, and those with a gap of over 6 eV were about 1.2 eV off. The work and the dipole are unchecked. About a fifth of the library was added after this comparison: most of its magnets, ordered alloys and semimetals, every crystal of over 24 atoms, and those with Pr, Nd or a noble gas.", "properties": {"valence offset": {"bar": "missed, with a mean error in a change of 0.92 eV, against a bar of 0.35 and 1.76 for predicting no change", "least_change_taken_as_resolved": "0.95 eV"}, "conduction offset": {"bar": "missed, with a mean error in a change of 0.70 eV, against a bar of 0.35 and 1.42 for predicting no change", "least_change_taken_as_resolved": "0.95 eV"}}}, "warnings": ["Under this face, AlInP₂'s ordered cell has planes with unlike shares of In and Al, where a random alloy's are alike. So its bare levels and the values belong to this ordering and ending, and needn't be the alloy's.", "AlInP₂ is a small ordered cell, which stands for a crystal whose mixed atoms are usually disordered. Its gap and band edges may differ from a random one's by a few tenths of an eV.", "Only those faces of BaNb₂O₆ that have small cells were tried, so it may have one of lower energy.", "Nothing tests how far the two crystals would react in time, or whether this interface could be grown. Other faces, endings or oxygen contents can give very different values."], "caution": "Some of these results are doubtful; see the notes after them.", "substrate": {"formula": "AlInP2", "space_group": "P-4m2", "lattice_lengths_A": [4.0, 4.0, 5.688], "face": "(100)", "cells_in_the_ending": 1, "outer_planes_before_relaxing": "AlP, InP at 2.0 Å", "on_the_relaxed_bare_face": "each element's outermost atom lies at a depth of 0.0 Å for P, 0.7 Å for Al and 2.1 Å for In", "hse06_gap_eV": 2.19, "r2scan_rvv10_gap_without_spin_orbit_coupling_eV": 1.84, "spin_orbit_coupling_included": true, "bare_ionisation_energy_eV": 5.96, "bare_electron_affinity_eV": 3.77}, "film": {"formula": "BaNb2O6", "space_group": "C222_1", "lattice_lengths_A": [7.748, 12.237, 10.291], "face": "(021)", "cells_in_the_ending": 1, "outer_planes_before_relaxing": "BaO₃, Ba at 0.6 Å, Nb₂O₅ at 1.5 Å, Nb₂ at 1.9 Å (the cut goes through a plane of Ba₂O₆, and leaves it partly filled, with BaO₃)", "on_the_relaxed_bare_face": "each element's outermost atom lies at a depth of 0.0 Å for O, 0.3 Å for Ba and 1.3 Å for Nb", "note": "The lattice lengths are the unstrained crystal's, and the bare levels the strained film's.", "hse06_gap_eV": 4.34, "r2scan_rvv10_gap_without_spin_orbit_coupling_eV": 3.36, "spin_orbit_coupling_included": true, "bare_ionisation_energy_eV": 7.14, "bare_electron_affinity_eV": 2.8}, "fit": "1 cell of BaNb₂O₆(021) on 4 of AlInP₂(100), with [100] along [010], in 91.0 Å² and 224 atoms; the film is strained by +3.2% and −5.0% in the plane and +2.1% along its normal", "values": {"valence_offset_eV": -3.8, "conduction_offset_eV": -1.64, "work_of_separation_J_per_m2": 1.0, "shortest_distance_across_A": 1.82, "interface_dipole_eV": -2.62, "alignment": "staggered (type II), with the lower conduction edge in BaNb₂O₆ and the higher valence edge in AlInP₂"}, "standard_errors": {}, "definitions": {"valence_offset_eV": "The film's valence edge less the substrate's.", "conduction_offset_eV": "The film's conduction edge less the substrate's.", "work_of_separation_J_per_m2": "The energy to part the interface into two relaxed slabs, with the film still strained.", "shortest_distance_across_A": "The shortest distance between an atom of the substrate and one of the film.", "interface_dipole_eV": "How far joining raises the film's levels against the substrate's, from where a common vacuum level puts them."}, "search": ["the learned potential PET-MAD, with D3's dispersion, relaxed 32 placings of 2 pairs of endings, and has a work of separation of 1.11 J/m² for this one", "AlInP₂ ends, before relaxing and in one cell of its face, in AlP, InP at 2.0 Å", "BaNb₂O₆ ends, before relaxing and in one cell of its face, in BaO₃, Ba at 0.6 Å, Nb₂O₅ at 1.5 Å, Nb₂ at 1.9 Å (the cut goes through a plane of Ba₂O₆, and leaves it partly filled, with BaO₃)", "AlInP₂'s indices are on its ordered cell's axes, and its (100) is the (110) face of its parent zincblende", "BaNb₂O₆ is chiral, and the search may have laid it in either hand"], "other_endings": ["in the same DFT with AlInP₂ ending in InP, AlP at 2.0 Å, which ranks 0.36 J/m² behind: valence offset −3.40 eV, conduction offset −1.25 eV, dipole −2.04 eV and work of separation 0.65 J/m², with a bare ionisation energy of 5.78 eV for AlInP₂ and O–In nearest across (its joined cell's furthest atom, of O, moved 0.99 Å; less sure, for a rearranged bare slab)"], "bonding": "shortest distance across 1.82 Å (O–Al, the film's atom first); contacts within 1.17 times their covalent radii and 0.7 Å of both atoms' shortest: O–Al 3.3 per nm² at 1.82–1.84 Å, Ba–P 2.2 per nm² at 2.98–3.11 Å", "structure": {"cell_A": [[-7.999, 0.0, 0.0], [-4.0, -11.376, 0.0], [0.0, 0.0, 56.0]], "symbols": "In P Al P In P Al P In P Al P In P Al P In P Al P In P Al P In P Al P In P Al P In P Al P In P Al P In P Al P In P Al P In P Al P In P Al P In P Al P In P Al P In P Al P In P Al P In P Al P In P Al P O Ba O O Ba O Nb O O Nb O O Nb Nb O O O O O O O O Nb Nb O O Nb O O Nb O Ba O O Ba O O Ba O O Ba O Nb O O Nb O O Nb Nb O O O O O O O O Nb Nb O O Nb O O Nb O Ba O O Ba O O Ba O O Ba O Nb O O Nb O O Nb Nb O O O O O O O O Nb Nb O O Nb O O Nb O Ba O O Ba O O Ba O O Ba O Nb O O Nb O O Nb Nb O O O O O O O O Nb Nb O O Nb O O Nb O Ba O O Ba O", "substrate_atoms": 80, "positions_from_the_learned_potential_A": [[-8.01, -6.11, 7.9], [-6.0, -1.75, 7.32], [-6.0, -2.87, 9.4], [-8.0, -4.16, 9.45], [-8.0, -5.71, 11.49], [-6.0, -1.58, 11.45], [-6.0, -2.84, 13.46], [-8.0, -4.14, 13.46], [-8.0, -5.69, 15.46], [-6.0, -1.55, 15.46], [-6.0, -2.84, 17.46], [-8.0, -4.14, 17.46], [-8.0, -5.69, 19.46], [-6.0, -1.55, 19.46], [-5.98, -2.88, 21.4], [-7.99, -4.17, 21.44], [-8.01, -5.82, 23.4], [-5.99, -1.41, 23.23], [-6.04, -3.09, 24.78], [-8.08, -4.04, 25.16], [-4.01, -6.11, 7.9], [-2.0, -1.75, 7.32], [-2.0, -2.87, 9.4], [-4.0, -4.16, 9.45], [-4.0, -5.71, 11.49], [-2.0, -1.58, 11.45], [-2.0, -2.84, 13.46], [-4.0, -4.14, 13.46], [-4.0, -5.69, 15.46], [-2.0, -1.55, 15.46], [-2.0, -2.84, 17.46], [-4.0, -4.14, 17.46], [-4.0, -5.69, 19.46], [-2.0, -1.55, 19.46], [-2.0, -2.86, 21.48], [-3.99, -4.19, 21.5], [-4.02, -5.68, 23.63], [-2.03, -1.51, 23.42], [-2.14, -2.93, 25.34], [-4.18, -4.13, 25.67], [-4.01, -0.42, 7.9], [-6.0, -7.44, 7.32], [-6.0, -8.56, 9.4], [-8.0, -9.85, 9.45], [-4.0, -0.02, 11.49], [-6.0, -7.27, 11.45], [-6.0, -8.53, 13.46], [-8.0, -9.83, 13.46], [-4.0, 0.0, 15.46], [-6.0, -7.24, 15.46], [-6.0, -8.53, 17.46], [-8.0, -9.83, 17.46], [-4.0, 0.0, 19.46], [-6.0, -7.24, 19.46], [-5.98, -8.52, 21.49], [-8.01, -9.77, 21.42], [-7.96, -11.28, 23.45], [-5.96, -7.31, 23.54], [-5.81, -8.8, 25.48], [-7.91, -9.93, 25.51], [-8.01, -0.42, 7.9], [-10.0, -7.44, 7.32], [-10.0, -8.56, 9.4], [-4.0, -9.85, 9.45], [-8.0, -0.02, 11.49], [-10.0, -7.27, 11.45], [-10.0, -8.53, 13.46], [-4.0, -9.83, 13.46], [0.0, 0.0, 15.46], [-10.0, -7.24, 15.46], [-10.0, -8.53, 17.46], [-4.0, -9.83, 17.46], [0.0, 0.0, 19.46], [-10.0, -7.24, 19.46], [-10.04, -8.52, 21.51], [-4.02, -9.84, 21.47], [-4.03, -11.33, 23.57], [-10.04, -7.29, 23.56], [-9.95, -8.74, 25.52], [-3.88, -10.1, 25.71], [-1.33, -3.44, 48.68], [-7.73, -11.12, 48.38], [-5.85, -9.36, 48.52], [-9.56, -9.28, 48.49], [-8.05, -5.64, 47.98], [-3.84, -2.6, 47.74], [-5.82, -8.74, 46.85], [-5.81, -0.89, 47.01], [-3.75, -8.45, 46.85], [-9.94, -8.74, 46.83], [-7.67, -9.09, 46.56], [-1.58, -0.92, 47.13], [-5.5, -2.86, 46.73], [-2.04, -2.83, 47.18], [-1.9, -4.56, 46.29], [-4.89, -4.48, 45.94], [-6.95, -3.47, 47.53], [-6.05, -6.86, 46.49], [-9.29, -7.06, 46.26], [-3.73, -0.2, 45.44], [-5.45, -9.85, 45.27], [-9.98, -9.82, 45.2], [-5.55, -0.35, 45.17], [-1.5, -0.5, 45.16], [-5.69, -2.32, 44.87], [-7.57, -5.25, 44.89], [-9.94, -5.83, 44.83], [-3.63, -6.41, 44.76], [-1.86, -2.37, 45.05], [-5.81, -5.76, 44.84], [-7.69, -0.58, 44.8], [-7.66, -9.17, 43.69], [-1.91, -4.63, 43.27], [-5.48, -4.63, 43.22], [-7.72, -2.98, 43.19], [-5.29, -0.29, 43.24], [-2.09, -0.35, 43.27], [-3.69, -8.81, 43.27], [-9.39, -7.12, 43.34], [-5.92, -7.12, 43.34], [-3.67, -2.8, 42.74], [-11.69, -11.24, 41.83], [-9.88, -6.0, 41.75], [-5.92, -9.5, 41.67], [-7.67, -5.49, 41.74], [-5.9, -5.91, 41.71], [-3.64, -6.45, 41.75], [-9.45, -9.47, 41.64], [-1.47, -0.07, 41.44], [-5.49, -0.08, 41.35], [-5.99, -1.96, 41.09], [-1.39, -1.98, 41.08], [-3.7, -0.31, 41.05], [-2.17, -4.48, 40.59], [-5.17, -4.49, 40.59], [-3.7, -8.66, 40.14], [-9.39, -6.99, 40.1], [-5.99, -7.02, 40.09], [-5.49, -8.89, 39.84], [-9.46, -8.9, 39.75], [-5.45, -10.88, 39.55], [-3.64, -2.51, 39.43], [-5.9, -3.06, 39.47], [-7.67, -3.48, 39.45], [-9.93, -10.85, 39.52], [-1.88, -2.96, 39.44], [-7.69, -9.11, 39.36], [-3.67, -6.17, 38.45], [-5.91, -1.76, 37.97], [-1.44, -1.74, 37.93], [-3.68, -0.12, 37.92], [-5.29, -8.69, 37.91], [-10.13, -8.69, 37.91], [-7.68, -5.88, 37.9], [-5.44, -4.26, 37.89], [-1.91, -4.24, 37.85], [-11.67, -11.21, 37.37], [-7.69, -8.27, 36.46], [-5.88, -3.03, 36.38], [-9.92, -6.53, 36.3], [-3.67, -2.51, 36.37], [-1.9, -2.94, 36.34], [-7.64, -3.48, 36.38], [-5.45, -6.5, 36.27], [-9.46, -8.48, 36.07], [-5.49, -8.49, 35.98], [-5.99, -10.36, 35.72], [-9.39, -10.38, 35.71], [-3.7, -8.72, 35.68], [-6.17, -1.51, 35.22], [-1.17, -1.52, 35.22], [-7.7, -5.68, 34.77], [-5.39, -4.02, 34.73], [-1.99, -4.05, 34.72], [-9.49, -5.92, 34.47], [-5.46, -5.93, 34.38], [-9.45, -7.91, 34.18], [-11.64, -10.92, 34.06], [-1.9, -0.09, 34.1], [-3.67, -0.51, 34.08], [-5.93, -7.88, 34.15], [-9.88, -11.37, 34.07], [-3.69, -6.14, 33.99], [-7.67, -3.2, 33.08], [-5.9, -10.25, 32.51], [-9.47, -10.22, 32.44], [-3.67, -8.57, 32.6], [-9.31, -5.71, 32.54], [-6.15, -5.68, 32.56], [-3.66, -3.03, 32.65], [-1.49, -1.39, 32.52], [-5.91, -1.34, 32.47], [-7.71, -8.23, 32.15], [-3.66, -5.48, 31.07], [-1.83, -0.24, 31.0], [-5.76, -3.65, 30.91], [-11.7, -11.06, 30.99], [-5.94, -0.13, 30.94], [-3.64, -0.54, 30.93], [-1.52, -3.62, 30.77], [-5.45, -5.72, 30.76], [-9.47, -5.5, 30.62], [-9.93, -7.49, 30.46], [-5.47, -7.65, 30.6], [-7.67, -5.82, 30.4], [-6.0, -10.3, 29.41], [-9.36, -10.21, 29.48], [-3.79, -2.98, 28.88], [-1.37, -1.41, 29.56], [-5.94, -1.38, 29.44], [-5.58, -3.25, 29.11], [-1.4, -3.12, 28.68], [-5.52, -5.25, 28.88], [-7.66, -8.2, 29.01], [-9.94, -8.53, 28.88], [-3.75, -8.74, 28.85], [-9.77, -5.03, 28.67], [-5.82, -8.56, 28.88], [-7.55, -3.36, 28.42], [-3.64, -0.46, 28.02], [-9.72, -7.88, 27.11], [-5.78, -7.96, 27.08], [-7.62, -6.05, 27.39], [-1.91, -2.34, 27.02]], "relaxed_positions_A": [[-8.01, -6.11, 7.9], [-6.0, -1.75, 7.32], [-6.0, -2.87, 9.4], [-8.0, -4.16, 9.45], [-8.0, -5.71, 11.49], [-6.0, -1.58, 11.45], [-6.0, -2.84, 13.46], [-8.0, -4.14, 13.46], [-8.0, -5.69, 15.46], [-6.0, -1.55, 15.46], [-6.0, -2.84, 17.46], [-8.0, -4.14, 17.46], [-8.0, -5.69, 19.46], [-6.0, -1.55, 19.46], [-5.98, -2.87, 21.4], [-8.0, -4.16, 21.45], [-8.02, -5.79, 23.39], [-5.98, -1.4, 23.25], [-6.08, -3.08, 24.8], [-8.12, -4.04, 25.2], [-4.01, -6.11, 7.9], [-2.0, -1.75, 7.32], [-2.0, -2.87, 9.4], [-4.0, -4.16, 9.45], [-4.0, -5.71, 11.49], [-2.0, -1.58, 11.45], [-2.0, -2.84, 13.46], [-4.0, -4.14, 13.46], [-4.0, -5.69, 15.46], [-2.0, -1.55, 15.46], [-2.0, -2.84, 17.46], [-4.0, -4.14, 17.46], [-4.0, -5.69, 19.46], [-2.0, -1.55, 19.46], [-2.01, -2.84, 21.47], [-3.99, -4.18, 21.52], [-4.05, -5.65, 23.63], [-2.05, -1.5, 23.44], [-2.17, -2.93, 25.32], [-4.25, -4.1, 25.75], [-4.01, -0.42, 7.9], [-6.0, -7.44, 7.32], [-6.0, -8.56, 9.4], [-8.0, -9.85, 9.45], [-4.0, -0.02, 11.49], [-6.0, -7.27, 11.45], [-6.0, -8.53, 13.46], [-8.0, -9.83, 13.46], [-4.0, 0.0, 15.46], [-6.0, -7.24, 15.46], [-6.0, -8.53, 17.46], [-8.0, -9.83, 17.46], [-4.0, 0.0, 19.46], [-6.0, -7.24, 19.46], [-5.99, -8.51, 21.49], [-8.02, -9.76, 21.44], [-7.96, -11.26, 23.47], [-5.97, -7.29, 23.57], [-5.76, -8.8, 25.48], [-7.89, -9.88, 25.57], [-8.01, -0.42, 7.9], [-10.0, -7.44, 7.32], [-10.0, -8.56, 9.4], [-4.0, -9.85, 9.45], [-8.0, -0.02, 11.49], [-10.0, -7.27, 11.45], [-10.0, -8.53, 13.46], [-4.0, -9.83, 13.46], [0.0, 0.0, 15.46], [-10.0, -7.24, 15.46], [-10.0, -8.53, 17.46], [-4.0, -9.83, 17.46], [0.0, 0.0, 19.46], [-10.0, -7.24, 19.46], [-10.05, -8.51, 21.5], [-4.03, -9.84, 21.49], [-4.03, -11.33, 23.57], [-10.06, -7.26, 23.58], [-9.96, -8.72, 25.52], [-3.85, -10.14, 25.75], [-1.32, -3.49, 48.65], [-7.71, -11.18, 48.34], [-5.84, -9.42, 48.48], [-9.54, -9.33, 48.46], [-8.03, -5.7, 47.94], [-3.82, -2.66, 47.71], [-5.81, -8.79, 46.81], [-5.8, -0.94, 46.98], [-3.74, -8.51, 46.81], [-9.92, -8.79, 46.79], [-7.65, -9.15, 46.53], [-1.57, -0.98, 47.09], [-5.48, -2.92, 46.7], [-2.02, -2.88, 47.15], [-1.89, -4.62, 46.26], [-4.87, -4.53, 45.9], [-6.94, -3.53, 47.49], [-6.03, -6.92, 46.45], [-9.27, -7.12, 46.22], [-3.71, -0.25, 45.41], [-5.43, -9.91, 45.24], [-9.96, -9.88, 45.16], [-5.54, -0.41, 45.13], [-1.48, -0.55, 45.12], [-5.68, -2.37, 44.83], [-7.55, -5.31, 44.85], [-9.92, -5.88, 44.79], [-3.62, -6.47, 44.72], [-1.84, -2.43, 45.02], [-5.79, -5.82, 44.81], [-7.68, -0.64, 44.76], [-7.65, -9.23, 43.66], [-1.89, -4.69, 43.24], [-5.46, -4.68, 43.18], [-7.7, -3.04, 43.15], [-5.27, -0.35, 43.2], [-2.08, -0.41, 43.23], [-3.68, -8.87, 43.23], [-9.38, -7.17, 43.3], [-5.9, -7.17, 43.31], [-3.66, -2.86, 42.7], [-11.68, -11.3, 41.79], [-9.86, -6.06, 41.71], [-5.9, -9.55, 41.63], [-7.65, -5.54, 41.7], [-5.88, -5.97, 41.67], [-3.63, -6.51, 41.72], [-9.43, -9.53, 41.6], [-1.45, -0.13, 41.41], [-5.47, -0.14, 41.31], [-5.97, -2.01, 41.06], [-1.37, -2.04, 41.04], [-3.69, -0.37, 41.01], [-2.16, -4.54, 40.55], [-5.15, -4.54, 40.55], [-3.69, -8.71, 40.1], [-9.37, -7.05, 40.06], [-5.97, -7.07, 40.05], [-5.47, -8.95, 39.8], [-9.44, -8.96, 39.71], [-5.43, -10.93, 39.51], [-3.63, -2.57, 39.39], [-5.88, -3.12, 39.44], [-7.65, -3.54, 39.41], [-9.91, -10.9, 39.48], [-1.86, -3.02, 39.4], [-7.67, -9.16, 39.32], [-3.66, -6.23, 38.41], [-5.89, -1.82, 37.93], [-1.43, -1.8, 37.89], [-3.66, -0.18, 37.88], [-5.27, -8.75, 37.87], [-10.11, -8.75, 37.87], [-7.66, -5.93, 37.86], [-5.43, -4.32, 37.85], [-1.89, -4.29, 37.81], [-11.66, -11.26, 37.33], [-7.68, -8.33, 36.42], [-5.86, -3.09, 36.34], [-9.9, -6.58, 36.26], [-3.65, -2.57, 36.33], [-1.88, -2.99, 36.3], [-7.63, -3.54, 36.35], [-5.43, -6.55, 36.23], [-9.45, -8.53, 36.04], [-5.47, -8.54, 35.94], [-5.97, -10.42, 35.69], [-9.37, -10.44, 35.67], [-3.69, -8.78, 35.64], [-6.16, -1.57, 35.18], [-1.15, -1.57, 35.18], [-7.69, -5.74, 34.73], [-5.37, -4.08, 34.69], [-1.97, -4.1, 34.68], [-9.47, -5.98, 34.43], [-5.44, -5.99, 34.34], [-9.43, -7.96, 34.14], [-11.63, -10.97, 34.02], [-1.88, -0.15, 34.07], [-3.65, -0.57, 34.04], [-5.91, -7.93, 34.11], [-9.86, -11.42, 34.03], [-3.67, -6.19, 33.95], [-7.66, -3.26, 33.04], [-5.9, -10.29, 32.51], [-9.45, -10.28, 32.45], [-3.65, -8.63, 32.51], [-9.3, -5.77, 32.52], [-6.13, -5.72, 32.54], [-3.64, -3.06, 32.53], [-1.47, -1.43, 32.51], [-5.89, -1.4, 32.46], [-7.71, -8.27, 32.05], [-3.64, -5.51, 31.04], [-1.81, -0.28, 30.96], [-5.75, -3.7, 30.85], [-11.68, -11.12, 30.98], [-5.92, -0.19, 30.89], [-3.63, -0.61, 30.93], [-1.48, -3.65, 30.78], [-5.43, -5.74, 30.72], [-9.45, -5.52, 30.57], [-9.91, -7.52, 30.42], [-5.46, -7.68, 30.58], [-7.65, -5.86, 30.39], [-6.02, -10.34, 29.43], [-9.32, -10.24, 29.53], [-3.75, -3.01, 28.91], [-1.35, -1.46, 29.55], [-5.9, -1.44, 29.42], [-5.54, -3.31, 29.02], [-1.37, -3.14, 28.62], [-5.51, -5.3, 28.85], [-7.63, -8.24, 28.98], [-9.93, -8.58, 28.85], [-3.73, -8.83, 28.91], [-9.74, -5.06, 28.65], [-5.8, -8.59, 28.85], [-7.52, -3.39, 28.39], [-3.66, -0.48, 27.95], [-9.76, -7.86, 27.13], [-5.7, -7.94, 27.09], [-7.6, -6.1, 27.29], [-1.91, -2.34, 27.02]], "largest_force_eV_per_A": 0.049}, "notes_on_the_results": {"warnings": ["BaNb₂O₆'s bare levels, and so the dipole, are those of its partly filled plane, and may be far from a real surface's. So may the line-up, where the crystals hardly bond.", "Alone, the slab of BaNb₂O₆ has rearranged, moving an atom of O by 3.0 Å. Its bare levels are that slab's, and the work is measured against it."]}, "run_times": ["structure search with the learned potential PET-MAD and D3 (224 atoms): 820 s on 16 vCPUs (AMD EPYC).", "r²SCAN+rVV10 potentials and edges of a bulk crystal in our DFT code, 2 runs (4 to 36 atoms): 5 to 14 s each on 16 vCPUs (AMD EPYC).", "HSE06 band edges of a bulk crystal in our DFT code (4 atoms): 7 s on 16 vCPUs (AMD EPYC).", "HSE06 band edges of a bulk crystal in our DFT code (36 atoms): 18 s on 60 vCPUs (AMD EPYC).", "r²SCAN+rVV10 relaxation of a slab in our DFT code, 5 runs (80 to 224 atoms): 75 to 1,778 s each on 16 vCPUs (Intel Xeon).", "r²SCAN+rVV10 single point of a slab in our DFT code, 5 runs (80 to 224 atoms): 59 to 360 s each on 16 vCPUs (Intel Xeon)."]}